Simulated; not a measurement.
{"material": "Fm-3m SrO(100) on P-3m1 La₂O₃(01-11)", "family": "junctions of semiconductors and insulators", "design": {"substrate": "La2O3", "film": "SrO", "fit": 1}, "method": "One abrupt interface between two stoichiometric slabs in vacuum, at 0 K, with the film strained to the substrate. Indices are on the axes of each space group's standard setting. Each crystal was relaxed beforehand in r²SCAN+rVV10 in VASP. The learned potential PET-MAD ranked its faces and endings, and with D3 chose the arrangement, and but for magnetic metals and some other magnets set the film's thinning and inner displacements and each slab's far face, which DFT holds as they are. r²SCAN+rVV10 in our DFT code (PAW, 480 eV, dipole correction) relaxed up to 6 Å on each side of the interface, and the same atoms of each slab alone, for up to three pairs of endings. The values are those of the pair with the highest work of separation less the cost of its two cuts, which is the potential's less what the bare slabs gain in DFT. Band edges are those of the unstrained bulk crystals in HSE06, plus any spin–orbit shift from r²SCAN in VASP, lined up by the atoms' potentials in each slab's middle, and followed to the interface along any field there.", "check_against_measurements": {"summary": "The valence offsets were compared with published measurements on 103 pairs, whatever face was measured, and the conduction offsets on 40, many of them derived from measured gaps. They were 0.91 and 0.93 eV off (root mean square). Half of the valence offsets were within 0.38 eV, but 19 missed by over 1 eV, and the worst by 3.9 eV. Sorted afterwards, those with a face that is said to be made neutral by a partly filled plane, or with a warning of a field, did no better than predicting no change, and those with a gap of over 6 eV were about 1.2 eV off. The work and the dipole are unchecked. About a fifth of the library was added after this comparison: most of its magnets, ordered alloys and semimetals, every crystal of over 24 atoms, and those with Pr, Nd or a noble gas.", "properties": {"valence offset": {"bar": "missed, with a mean error in a change of 0.92 eV, against a bar of 0.35 and 1.76 for predicting no change", "least_change_taken_as_resolved": "0.95 eV"}, "conduction offset": {"bar": "missed, with a mean error in a change of 0.70 eV, against a bar of 0.35 and 1.42 for predicting no change", "least_change_taken_as_resolved": "0.95 eV"}}}, "known_limit": "Our DFT code often warns that a k-mesh, which is shifted off Γ, lacks the crystal's symmetry. For 107 bulk crystals with that warning, the HSE06 gaps were within 0.1 eV of VASP's. Its effect on the slabs is untested.", "warnings": ["Nothing tests how far the two crystals would react in time, or whether this interface could be grown. Other faces, endings or oxygen contents can give very different values."], "substrate": {"formula": "La2O3", "space_group": "P-3m1", "lattice_lengths_A": [3.924, 3.924, 6.077], "face": "(01-11)", "cells_in_the_ending": 1, "outer_planes_before_relaxing": "O, LaO at 0.8 Å, La at 1.2 Å, O at 1.9 Å", "on_the_relaxed_bare_face": "each element's outermost atom lies at a depth of 0.0 Å for O and 0.6 Å for La", "hse06_gap_eV": 5.27, "r2scan_rvv10_gap_without_spin_orbit_coupling_eV": 4.18, "spin_orbit_coupling_included": true, "bare_ionisation_energy_eV": 5.92, "bare_electron_affinity_eV": 0.65}, "film": {"formula": "SrO", "space_group": "Fm-3m", "lattice_lengths_A": [5.149, 5.149, 5.149], "face": "(100)", "cells_in_the_ending": 1, "outer_planes_before_relaxing": "SrO, SrO at 2.6 Å", "on_the_relaxed_bare_face": "each element's outermost atom lies at a depth of 0.0 Å for Sr and 0.1 Å for O", "note": "The lattice lengths are the unstrained crystal's, and the bare levels the strained film's.", "hse06_gap_eV": 4.77, "r2scan_rvv10_gap_without_spin_orbit_coupling_eV": 3.75, "spin_orbit_coupling_included": true, "bare_ionisation_energy_eV": 4.94, "bare_electron_affinity_eV": 0.17}, "fit": "6 cells of SrO(100) on 3 of La₂O₃(01-11), with [01-1] along [1-213], in 82.0 Å² and 189 atoms; the film is strained by +4.5% and −1.4% in the plane and −0.6% along its normal", "values": {"valence_offset_eV": 0.28, "conduction_offset_eV": -0.22, "work_of_separation_J_per_m2": 0.88, "shortest_distance_across_A": 2.37, "interface_dipole_eV": -0.7, "alignment": "straddling (type I), with the lower conduction edge in SrO and the higher valence edge in SrO"}, "standard_errors": {}, "definitions": {"valence_offset_eV": "The film's valence edge less the substrate's.", "conduction_offset_eV": "The film's conduction edge less the substrate's.", "work_of_separation_J_per_m2": "The energy to part the interface into two relaxed slabs, with the film still strained.", "shortest_distance_across_A": "The shortest distance between an atom of the substrate and one of the film.", "interface_dipole_eV": "How far joining raises the film's levels against the substrate's, from where a common vacuum level puts them."}, "search": ["the learned potential PET-MAD, with D3's dispersion, relaxed 32 placings, and has a work of separation of 0.94 J/m² for this one", "La₂O₃ ends, before relaxing and in one cell of its face, in O, LaO at 0.8 Å, La at 1.2 Å, O at 1.9 Å", "SrO ends, before relaxing and in one cell of its face, in SrO, SrO at 2.6 Å"], "other_endings": [], "bonding": "shortest distance across 2.37 Å (Sr–O, the film's atom first); contacts within 1.17 times their covalent radii and 0.7 Å of both atoms' shortest: Sr–O 6.1 per nm² at 2.37–2.81 Å, O–La 4.9 per nm² at 2.61–3.06 Å, Sr–La 2.4 per nm² at 3.46–3.61 Å", "structure": {"cell_A": [[-1.962, 6.963, 0.0], [-11.772, 0.0, 0.0], [0.0, 0.0, 50.4]], "symbols": "O La O La O O La O La O O La O La O O La O La O O La O La O O La O La O O La O La O O La O La O O La O La O O La O La O O La O La O O La O La O O La O La O O La O La O O La O La O O La O La O O La O La O O La O La O O La O La O O La O La O O La O La O Sr O Sr O Sr O Sr O Sr O Sr O Sr O Sr O Sr O Sr O Sr O Sr O Sr O Sr O Sr O Sr O Sr O Sr O Sr O Sr O Sr O Sr O Sr O Sr O Sr O Sr O Sr O Sr O Sr O Sr O Sr O Sr O Sr O Sr O Sr O Sr O Sr O Sr O Sr O Sr O Sr O Sr O", "substrate_atoms": 105, "positions_from_the_learned_potential_A": [[-5.89, 5.97, 6.79], [-3.93, 4.84, 7.37], [-5.88, 2.83, 7.8], [-3.93, 1.05, 7.93], [-7.85, 6.9, 8.58], [-3.92, 4.35, 9.65], [-5.89, 3.18, 10.27], [-3.93, 1.31, 10.48], [-3.92, 6.43, 10.86], [-5.88, 5.31, 11.5], [-5.89, 2.65, 12.6], [-3.92, 1.53, 13.26], [-3.92, 6.63, 13.52], [-5.89, 4.78, 13.79], [-3.92, 3.65, 14.45], [-3.92, 0.99, 15.56], [-3.92, 6.83, 16.23], [-5.89, 4.98, 16.49], [-3.92, 3.12, 16.75], [-5.89, 1.99, 17.42], [-3.92, 6.3, 18.53], [-5.89, 5.17, 19.2], [-3.92, 3.32, 19.46], [-5.89, 1.46, 19.72], [-3.92, 0.34, 20.38], [-5.88, 4.68, 21.5], [-3.93, 3.57, 22.13], [-5.87, 1.76, 22.48], [-5.9, 6.79, 22.69], [-3.9, 5.69, 23.4], [-3.81, 3.03, 24.39], [-5.93, 2.06, 24.97], [-7.92, 0.22, 25.42], [-3.64, 4.96, 25.66], [-5.79, 4.19, 26.04], [-1.96, 5.97, 6.79], [-11.78, 4.84, 7.37], [-1.96, 2.83, 7.8], [-11.77, 1.05, 7.93], [-3.92, 6.9, 8.58], [-11.77, 4.35, 9.65], [-1.96, 3.18, 10.27], [-11.77, 1.31, 10.48], [-11.77, 6.43, 10.86], [-1.96, 5.31, 11.5], [-1.96, 2.65, 12.6], [-11.77, 1.53, 13.26], [-11.77, 6.63, 13.52], [-1.96, 4.78, 13.79], [-11.77, 3.65, 14.45], [-11.77, 0.99, 15.56], [-11.77, 6.83, 16.23], [-1.96, 4.98, 16.49], [-11.77, 3.12, 16.75], [-1.96, 1.99, 17.42], [-11.77, 6.3, 18.53], [-1.96, 5.17, 19.2], [-11.77, 3.32, 19.46], [-1.96, 1.46, 19.72], [-11.77, 0.34, 20.38], [-1.95, 4.67, 21.5], [-11.77, 3.5, 22.14], [-1.95, 1.67, 22.46], [-1.92, 6.77, 22.68], [-11.76, 5.6, 23.35], [-11.7, 2.84, 24.36], [-1.96, 1.71, 24.97], [-4.2, 0.33, 25.19], [-11.68, 5.07, 25.66], [-1.75, 3.69, 26.13], [-9.81, 5.97, 6.79], [-7.85, 4.84, 7.37], [-9.81, 2.83, 7.8], [-7.85, 1.05, 7.93], [-11.77, 6.9, 8.58], [-7.85, 4.35, 9.65], [-9.81, 3.18, 10.27], [-7.85, 1.31, 10.48], [-7.85, 6.43, 10.86], [-9.81, 5.31, 11.5], [-9.81, 2.65, 12.6], [-7.85, 1.53, 13.26], [-7.85, 6.63, 13.52], [-9.81, 4.78, 13.79], [-7.85, 3.65, 14.45], [-7.85, 0.99, 15.56], [-7.85, 6.83, 16.23], [-9.81, 4.98, 16.49], [-7.85, 3.12, 16.75], [-9.81, 1.99, 17.42], [-7.85, 6.3, 18.53], [-9.81, 5.17, 19.2], [-7.85, 3.32, 19.46], [-9.81, 1.46, 19.72], [-7.85, 0.34, 20.38], [-9.84, 4.67, 21.48], [-7.88, 3.56, 22.12], [-9.78, 1.62, 22.4], [-9.87, 6.81, 22.67], [-7.89, 5.7, 23.29], [-7.89, 3.06, 24.36], [-9.78, 1.91, 25.18], [-1.95, 6.86, 25.48], [-7.79, 5.36, 25.59], [-9.69, 4.03, 26.1], [-8.25, 0.5, 43.61], [-10.54, 1.65, 43.55], [-10.54, 1.66, 41.09], [-8.25, 0.5, 41.09], [-8.25, 0.5, 38.53], [-10.54, 1.66, 38.53], [-10.54, 1.66, 35.97], [-8.25, 0.5, 35.97], [-8.25, 0.5, 33.41], [-10.54, 1.66, 33.41], [-10.53, 1.65, 30.85], [-8.24, 0.46, 30.85], [-8.14, 0.47, 28.2], [-10.46, 1.67, 28.28], [-9.23, 3.98, 43.61], [-11.52, 5.13, 43.55], [-11.52, 5.15, 41.09], [-9.23, 3.98, 41.09], [-9.23, 3.98, 38.53], [-11.52, 5.14, 38.53], [-11.52, 5.14, 35.97], [-9.23, 3.98, 35.97], [-9.23, 3.98, 33.41], [-11.52, 5.14, 33.41], [-11.53, 5.18, 30.84], [-9.25, 3.99, 30.91], [-9.26, 3.86, 28.43], [-11.57, 5.23, 28.23], [-1.05, 2.82, 43.61], [-3.34, 3.97, 43.55], [-3.34, 3.98, 41.09], [-1.06, 2.82, 41.09], [-1.05, 2.82, 38.53], [-3.34, 3.98, 38.53], [-3.34, 3.98, 35.97], [-1.05, 2.82, 35.97], [-1.05, 2.82, 33.41], [-3.34, 3.98, 33.41], [-3.34, 4.02, 30.85], [-1.05, 2.86, 30.87], [-1.14, 2.93, 28.36], [-3.46, 4.09, 28.4], [-2.04, 6.3, 43.61], [-2.36, 0.49, 43.55], [-2.36, 0.5, 41.09], [-2.04, 6.3, 41.09], [-2.03, 6.3, 38.53], [-2.36, 0.5, 38.53], [-2.36, 0.5, 35.97], [-2.03, 6.3, 35.97], [-2.03, 6.3, 33.41], [-2.36, 0.5, 33.41], [-2.35, 0.51, 30.84], [-2.02, 6.35, 30.84], [-2.0, 6.53, 28.24], [-2.3, 0.64, 28.31], [-4.65, 1.66, 43.61], [-6.94, 2.81, 43.55], [-6.94, 2.82, 41.09], [-4.65, 1.66, 41.09], [-4.65, 1.66, 38.53], [-6.94, 2.82, 38.53], [-6.94, 2.82, 35.97], [-4.65, 1.66, 35.97], [-4.65, 1.66, 33.41], [-6.94, 2.82, 33.41], [-6.94, 2.75, 30.88], [-4.64, 1.62, 30.81], [-4.59, 1.62, 28.29], [-6.95, 2.66, 28.45], [-5.63, 5.14, 43.61], [-7.92, 6.29, 43.55], [-7.92, 6.31, 41.09], [-5.64, 5.14, 41.09], [-5.63, 5.14, 38.53], [-7.92, 6.3, 38.53], [-7.92, 6.3, 35.97], [-5.63, 5.14, 35.97], [-5.63, 5.14, 33.41], [-7.92, 6.3, 33.41], [-7.93, 6.28, 30.86], [-5.66, 5.14, 30.9], [-5.71, 4.99, 28.41], [-7.89, 6.18, 28.17]], "relaxed_positions_A": [[-5.89, 5.97, 6.79], [-3.93, 4.84, 7.37], [-5.88, 2.83, 7.8], [-3.93, 1.05, 7.93], [-7.85, 6.9, 8.58], [-3.92, 4.35, 9.65], [-5.89, 3.18, 10.27], [-3.93, 1.31, 10.48], [-3.92, 6.43, 10.86], [-5.88, 5.31, 11.5], [-5.89, 2.65, 12.6], [-3.92, 1.53, 13.26], [-3.92, 6.63, 13.52], [-5.89, 4.78, 13.79], [-3.92, 3.65, 14.45], [-3.92, 0.99, 15.56], [-3.92, 6.83, 16.23], [-5.89, 4.98, 16.49], [-3.92, 3.12, 16.75], [-5.89, 1.99, 17.42], [-3.92, 6.3, 18.53], [-5.89, 5.17, 19.2], [-3.92, 3.32, 19.46], [-5.89, 1.46, 19.72], [-3.92, 0.34, 20.38], [-5.88, 4.65, 21.5], [-3.91, 3.54, 22.15], [-5.88, 1.73, 22.49], [-5.89, 6.77, 22.7], [-3.9, 5.68, 23.43], [-3.82, 2.97, 24.41], [-5.94, 2.01, 25.0], [-7.91, 0.16, 25.46], [-3.66, 4.92, 25.68], [-5.8, 4.12, 26.1], [-1.96, 5.97, 6.79], [-11.78, 4.84, 7.37], [-1.96, 2.83, 7.8], [-11.77, 1.05, 7.93], [-3.92, 6.9, 8.58], [-11.77, 4.35, 9.65], [-1.96, 3.18, 10.27], [-11.77, 1.31, 10.48], [-11.77, 6.43, 10.86], [-1.96, 5.31, 11.5], [-1.96, 2.65, 12.6], [-11.77, 1.53, 13.26], [-11.77, 6.63, 13.52], [-1.96, 4.78, 13.79], [-11.77, 3.65, 14.45], [-11.77, 0.99, 15.56], [-11.77, 6.83, 16.23], [-1.96, 4.98, 16.49], [-11.77, 3.12, 16.75], [-1.96, 1.99, 17.42], [-11.77, 6.3, 18.53], [-1.96, 5.17, 19.2], [-11.77, 3.32, 19.46], [-1.96, 1.46, 19.72], [-11.77, 0.34, 20.38], [-1.95, 4.65, 21.5], [-11.76, 3.48, 22.17], [-1.97, 1.65, 22.46], [-1.91, 6.76, 22.69], [-11.76, 5.59, 23.38], [-11.7, 2.76, 24.39], [-1.96, 1.67, 25.03], [-4.18, 0.27, 25.25], [-11.68, 5.03, 25.69], [-1.76, 3.67, 26.17], [-9.81, 5.97, 6.79], [-7.85, 4.84, 7.37], [-9.81, 2.83, 7.8], [-7.85, 1.05, 7.93], [-11.77, 6.9, 8.58], [-7.85, 4.35, 9.65], [-9.81, 3.18, 10.27], [-7.85, 1.31, 10.48], [-7.85, 6.43, 10.86], [-9.81, 5.31, 11.5], [-9.81, 2.65, 12.6], [-7.85, 1.53, 13.26], [-7.85, 6.63, 13.52], [-9.81, 4.78, 13.79], [-7.85, 3.65, 14.45], [-7.85, 0.99, 15.56], [-7.85, 6.83, 16.23], [-9.81, 4.98, 16.49], [-7.85, 3.12, 16.75], [-9.81, 1.99, 17.42], [-7.85, 6.3, 18.53], [-9.81, 5.17, 19.2], [-7.85, 3.32, 19.46], [-9.81, 1.46, 19.72], [-7.85, 0.34, 20.38], [-9.84, 4.64, 21.48], [-7.88, 3.54, 22.15], [-9.79, 1.58, 22.36], [-9.87, 6.79, 22.68], [-7.89, 5.68, 23.31], [-7.9, 2.99, 24.38], [-9.8, 1.85, 25.29], [-1.93, 6.83, 25.53], [-7.79, 5.3, 25.62], [-9.69, 4.0, 26.16], [-8.25, 0.48, 43.65], [-10.54, 1.63, 43.59], [-10.54, 1.65, 41.12], [-8.25, 0.48, 41.13], [-8.25, 0.48, 38.56], [-10.54, 1.64, 38.56], [-10.54, 1.64, 36.01], [-8.25, 0.48, 36.01], [-8.25, 0.48, 33.45], [-10.54, 1.64, 33.45], [-10.53, 1.63, 30.89], [-8.24, 0.44, 30.88], [-8.13, 0.43, 28.25], [-10.45, 1.64, 28.27], [-9.23, 3.96, 43.65], [-11.52, 5.12, 43.59], [-11.52, 5.13, 41.12], [-9.23, 3.96, 41.13], [-9.23, 3.96, 38.56], [-11.52, 5.12, 38.56], [-11.52, 5.12, 36.01], [-9.23, 3.96, 36.01], [-9.23, 3.96, 33.45], [-11.52, 5.12, 33.45], [-11.53, 5.16, 30.88], [-9.25, 3.96, 30.95], [-9.25, 3.84, 28.48], [-11.57, 5.2, 28.29], [-1.05, 2.8, 43.65], [-3.34, 3.96, 43.59], [-3.34, 3.97, 41.12], [-1.06, 2.8, 41.13], [-1.05, 2.8, 38.56], [-3.34, 3.96, 38.56], [-3.34, 3.96, 36.01], [-1.05, 2.8, 36.01], [-1.05, 2.8, 33.45], [-3.34, 3.96, 33.45], [-3.34, 4.0, 30.9], [-1.04, 2.84, 30.9], [-1.14, 2.92, 28.4], [-3.46, 4.07, 28.45], [-2.04, 6.28, 43.65], [-2.36, 0.47, 43.59], [-2.36, 0.49, 41.12], [-2.04, 6.28, 41.13], [-2.03, 6.28, 38.56], [-2.36, 0.48, 38.56], [-2.36, 0.48, 36.01], [-2.03, 6.28, 36.01], [-2.03, 6.28, 33.45], [-2.36, 0.48, 33.45], [-2.35, 0.49, 30.87], [-2.02, 6.34, 30.87], [-2.0, 6.5, 28.28], [-2.3, 0.63, 28.34], [-4.65, 1.64, 43.65], [-6.94, 2.79, 43.59], [-6.94, 2.81, 41.12], [-4.65, 1.64, 41.13], [-4.65, 1.64, 38.56], [-6.94, 2.8, 38.56], [-6.94, 2.8, 36.01], [-4.65, 1.64, 36.01], [-4.65, 1.64, 33.45], [-6.94, 2.8, 33.45], [-6.94, 2.74, 30.93], [-4.63, 1.6, 30.84], [-4.59, 1.61, 28.32], [-6.96, 2.63, 28.51], [-5.63, 5.12, 43.65], [-7.92, 6.28, 43.59], [-7.92, 6.29, 41.12], [-5.63, 5.12, 41.13], [-5.63, 5.12, 38.56], [-7.92, 6.28, 38.56], [-7.92, 6.28, 36.01], [-5.63, 5.12, 36.01], [-5.63, 5.12, 33.45], [-7.92, 6.28, 33.45], [-7.93, 6.26, 30.9], [-5.66, 5.11, 30.94], [-5.71, 4.97, 28.46], [-7.89, 6.15, 28.23]], "largest_force_eV_per_A": 0.025}, "run_times": ["structure search with the learned potential PET-MAD and D3 (189 atoms): 164 s on 16 vCPUs (Intel Xeon).", "r²SCAN+rVV10 potentials and edges of a bulk crystal in our DFT code, 2 runs (2 to 5 atoms): 6 s each on 16 vCPUs (AMD EPYC, Intel Xeon).", "HSE06 band edges of a bulk crystal in our DFT code, 2 runs (2 to 5 atoms): 6 to 7 s each on 16 vCPUs (AMD EPYC, Intel Xeon).", "r²SCAN+rVV10 relaxation of a slab in our DFT code, 3 runs (84 to 189 atoms): 33 to 538 s each on 16 vCPUs (AMD EPYC, Intel Xeon).", "r²SCAN+rVV10 single point of a slab in our DFT code, 3 runs (84 to 189 atoms): 37 to 234 s each on 16 vCPUs (AMD EPYC, Intel Xeon)."]}